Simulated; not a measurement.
{"material": "Fm-3m Li₂Se(111) on P4₂/mbc PdSe(110)", "family": "junctions of semiconductors and insulators", "design": {"substrate": "PdSe", "film": "Li2Se", "fit": 1}, "method": "One abrupt interface between two stoichiometric slabs in vacuum, at 0 K, with the film strained to the substrate. Indices are on the axes of each space group's standard setting. Each crystal was relaxed beforehand in r²SCAN+rVV10 in VASP. The learned potential PET-MAD ranked its faces and endings, and with D3 chose the arrangement, and but for magnetic metals and some other magnets set the film's thinning and inner displacements and each slab's far face, which DFT holds as they are. r²SCAN+rVV10 in our DFT code (PAW, 480 eV, dipole correction) relaxed up to 6 Å on each side of the interface, and the same atoms of each slab alone, for up to three pairs of endings. The values are those of the pair with the highest work of separation less the cost of its two cuts, which is the potential's less what the bare slabs gain in DFT. That pair's bare substrate is then looked up in a table, made once beforehand, of the slabs that this library's calculations relaxed for the same cut of that face. The lowest in the same cell and on the same k-mesh is taken, unless one on another mesh, or in a smaller cell that tiles this one, is clearly lower. Any with more paired anions is passed over. The table's slab is run as it stands, in this cell and on this k-mesh, and here it's 0.23 J/m² lower than the search's own. So the work of separation, the substrate's bare levels and the dipole are that slab's. The bare film is the search's own, and may not be its lowest. The film is then joined to that slab again, as it is wherever under 0.5 J/m² of work is left. On that build the new cell ends 0.28 J/m² below the first, so it's reported, and its positions from the learned potential are that placing's. The single points of both bare slabs are then that build's too, as are the bulk runs that line the slabs up. HSE06's edges are from an earlier build, and keep the places that they have there against the middle of r²SCAN+rVV10's gap. Band edges are those of the unstrained bulk crystals in HSE06, plus any spin–orbit shift, lined up by the atoms' potentials in each slab's middle, and followed to the interface along any field there. The spin–orbit shifts of PdSe and Li₂Se are from r²SCAN in VASP. A bare slab's levels follow its field only until a band edge reaches the Fermi level, but the dipole follows it all the way, as the joined cell's levels do.", "check_against_measurements": {"summary": "The valence offsets were compared with published measurements on 103 pairs, whatever face was measured, and the conduction offsets on 40, many of them derived from measured gaps. They were 0.91 and 0.93 eV off (root mean square). Half of the valence offsets were within 0.38 eV, but 19 missed by over 1 eV, and the worst by 3.9 eV. Sorted afterwards, those with a face that is said to be made neutral by a partly filled plane, or with a warning of a field, did no better than predicting no change, and those with a gap of over 6 eV were about 1.2 eV off. The work and the dipole are unchecked. About a fifth of the library was added after this comparison: most of its magnets, ordered alloys and semimetals, every crystal of over 24 atoms, and those with Pr, Nd or a noble gas.", "properties": {"valence offset": {"bar": "missed, with a mean error in a change of 0.92 eV, against a bar of 0.35 and 1.76 for predicting no change", "least_change_taken_as_resolved": "0.95 eV"}, "conduction offset": {"bar": "missed, with a mean error in a change of 0.70 eV, against a bar of 0.35 and 1.42 for predicting no change", "least_change_taken_as_resolved": "0.95 eV"}}}, "known_limit": "Our DFT code often warns that a k-mesh, which is shifted off Γ, lacks the crystal's symmetry. For 107 bulk crystals with that warning, the HSE06 gaps were within 0.1 eV of VASP's. Its effect on the slabs is untested.", "warnings": ["Only those faces of PdSe that have small cells were tried, so it may have one of lower energy.", "Nothing tests how far the two crystals would react in time, or whether this interface could be grown. Other faces, endings or oxygen contents can give very different values."], "caution": "Some of these results are doubtful; see the notes after them.", "substrate": {"formula": "PdSe", "space_group": "P4_2/mbc", "lattice_lengths_A": [11.649, 11.649, 7.026], "face": "(110)", "cells_in_the_ending": 1, "outer_planes_before_relaxing": "Se₄, Pd₂ at 1.3 Å, Pd₂ at 1.6 Å, Pd₂ at 2.0 Å", "on_the_relaxed_bare_face": "each element's outermost atom lies at a depth of 0.0 Å for Se and 1.3 Å for Pd", "hse06_gap_eV": 0.89, "r2scan_rvv10_gap_without_spin_orbit_coupling_eV": 0.36, "spin_orbit_coupling_included": true, "bare_ionisation_energy_eV": 6.23, "bare_electron_affinity_eV": 5.34}, "film": {"formula": "Li2Se", "space_group": "Fm-3m", "lattice_lengths_A": [5.954, 5.954, 5.954], "face": "(111)", "cells_in_the_ending": 1, "outer_planes_before_relaxing": "Li, Se at 0.9 Å, Li at 1.7 Å", "on_the_relaxed_bare_face": "each element's outermost atom lies at a depth of 0.0 Å for Li and 0.7 Å for Se", "note": "The lattice lengths are the unstrained crystal's, and the bare levels the strained film's.", "hse06_gap_eV": 3.68, "r2scan_rvv10_gap_without_spin_orbit_coupling_eV": 3.4, "spin_orbit_coupling_included": true, "bare_ionisation_energy_eV": 4.58, "bare_electron_affinity_eV": 0.9}, "fit": "8 cells of Li₂Se(111) on 1 of PdSe(110), with [1-21] along [001], in 115.7 Å² and 288 atoms; the film is strained by −2.2% and −3.6% in the plane and +1.2% along its normal", "values": {"valence_offset_eV": 0.52, "conduction_offset_eV": 3.31, "work_of_separation_J_per_m2": 0.25, "shortest_distance_across_A": 2.63, "interface_dipole_eV": -1.21, "alignment": "staggered (type II), with the lower conduction edge in PdSe and the higher valence edge in Li₂Se"}, "standard_errors": {}, "definitions": {"valence_offset_eV": "The film's valence edge less the substrate's.", "conduction_offset_eV": "The film's conduction edge less the substrate's.", "work_of_separation_J_per_m2": "The energy to part the interface into two relaxed slabs, with the film still strained.", "shortest_distance_across_A": "The shortest distance between an atom of the substrate and one of the film.", "interface_dipole_eV": "How far joining raises the film's levels against the substrate's, from where a common vacuum level puts them."}, "search": ["the learned potential PET-MAD, with D3's dispersion, relaxed 32 placings, and has a work of separation of 0.28 J/m² for the first joined cell, against its own bare slabs", "PdSe ends, before relaxing and in one cell of its face, in Se₄, Pd₂ at 1.3 Å, Pd₂ at 1.6 Å, Pd₂ at 2.0 Å", "Li₂Se ends, before relaxing and in one cell of its face, in Li, Se at 0.9 Å, Li at 1.7 Å"], "other_endings": [], "bonding": "shortest distance across 2.63 Å (Li–Se, the film's atom first); contacts within 1.17 times their covalent radii and 0.7 Å of both atoms' shortest: Li–Se 3.5 per nm² at 2.63–2.74 Å", "structure": {"cell_A": [[7.026, 0.0, 0.0], [0.0, 16.474, 0.0], [0.0, 0.0, 60.48]], "symbols": "Se Se Se Se Pd Pd Pd Pd Pd Pd Pd Pd Se Se Se Se Se Se Pd Pd Pd Pd Pd Pd Se Se Se Se Pd Pd Se Se Se Se Se Se Pd Pd Pd Pd Pd Pd Pd Pd Se Se Se Se Se Se Se Se Pd Pd Pd Pd Pd Pd Pd Pd Se Se Se Se Se Se Pd Pd Pd Pd Pd Pd Se Se Se Se Pd Pd Se Se Se Se Se Se Pd Pd Pd Pd Pd Pd Pd Pd Se Se Se Se Se Se Se Se Pd Pd Pd Pd Pd Pd Pd Pd Se Se Se Se Se Se Pd Pd Pd Pd Pd Pd Se Se Se Se Pd Pd Se Se Se Se Se Se Pd Pd Pd Pd Pd Pd Pd Pd Se Se Se Se Li Se Li Li Se Li Li Se Li Li Se Li Li Se Li Li Se Li Li Se Li Li Se Li Li Se Li Li Se Li Li Se Li Li Se Li Li Se Li Li Se Li Li Se Li Li Se Li Li Se Li Li Se Li Li Se Li Li Se Li Li Se Li Li Se Li Li Se Li Li Se Li Li Se Li Li Se Li Li Se Li Li Se Li Li Se Li Li Se Li Li Se Li Li Se Li Li Se Li Li Se Li Li Se Li Li Se Li Li Se Li Li Se Li Li Se Li Li Se Li Li Se Li Li Se Li Li Se Li Li Se Li Li Se Li Li Se Li Li Se Li Li Se Li", "substrate_atoms": 144, "positions_from_the_learned_potential_A": [[5.35, 5.36, 6.72], [1.64, 5.36, 6.72], [1.83, 2.92, 6.71], [5.17, 2.92, 6.71], [3.49, 6.33, 8.05], [7.01, 1.94, 8.03], [3.5, 3.44, 8.44], [7.01, 4.82, 8.46], [7.0, 9.51, 9.7], [3.51, 15.45, 9.91], [1.29, 12.09, 9.8], [5.65, 12.08, 9.78], [1.89, 7.66, 9.56], [5.1, 7.66, 9.56], [1.6, 0.62, 9.58], [5.42, 0.61, 9.58], [5.25, 4.12, 9.96], [1.75, 4.12, 9.96], [0.0, 15.51, 10.54], [3.5, 9.2, 10.57], [1.77, 6.02, 11.46], [5.26, 2.23, 11.46], [1.75, 2.23, 11.46], [5.24, 6.02, 11.46], [1.79, 10.62, 11.53], [5.24, 14.0, 11.25], [1.79, 14.01, 11.24], [5.23, 10.61, 11.53], [7.02, 9.28, 12.4], [3.51, 15.28, 12.56], [1.76, 4.12, 13.04], [5.27, 4.12, 13.04], [5.09, 0.55, 13.21], [1.93, 0.55, 13.21], [5.44, 7.68, 13.21], [1.58, 7.68, 13.21], [5.27, 12.36, 13.31], [1.76, 12.36, 13.31], [0.0, 15.78, 14.13], [3.51, 8.94, 14.13], [3.51, 4.85, 14.53], [0.0, 3.38, 14.53], [3.51, 1.44, 14.87], [0.0, 6.8, 14.87], [5.44, 14.11, 15.02], [1.58, 14.11, 15.02], [1.93, 10.6, 15.02], [5.09, 10.6, 15.02], [1.58, 2.36, 16.12], [5.44, 2.36, 16.12], [5.09, 5.87, 16.12], [1.93, 5.87, 16.12], [3.51, 15.03, 16.27], [0.0, 9.68, 16.27], [3.51, 11.62, 16.61], [0.0, 13.09, 16.61], [0.0, 0.7, 17.01], [3.51, 7.54, 17.01], [1.76, 4.12, 17.83], [5.27, 4.12, 17.83], [1.93, 15.92, 17.94], [5.09, 15.92, 17.94], [1.58, 8.79, 17.94], [5.44, 8.79, 17.94], [5.27, 12.36, 18.1], [1.76, 12.36, 18.1], [0.0, 7.2, 18.96], [3.51, 1.04, 18.96], [1.76, 14.21, 19.69], [5.27, 10.5, 19.69], [1.76, 10.5, 19.69], [5.27, 14.21, 19.69], [1.76, 2.53, 19.69], [5.27, 5.71, 19.69], [1.76, 5.71, 19.69], [5.27, 2.53, 19.69], [0.0, 1.04, 20.42], [3.51, 7.2, 20.42], [1.76, 12.36, 21.28], [5.27, 12.36, 21.28], [5.09, 8.79, 21.44], [1.93, 8.79, 21.44], [5.44, 15.92, 21.44], [1.58, 15.92, 21.44], [5.27, 4.12, 21.55], [1.76, 4.12, 21.55], [0.0, 7.54, 22.37], [3.51, 0.7, 22.37], [3.51, 13.09, 22.77], [0.0, 11.62, 22.77], [3.51, 9.68, 23.11], [0.0, 15.03, 23.11], [5.44, 5.87, 23.25], [1.58, 5.87, 23.25], [1.93, 2.36, 23.25], [5.09, 2.36, 23.25], [1.58, 10.6, 24.36], [5.44, 10.6, 24.36], [5.09, 14.11, 24.36], [1.93, 14.11, 24.36], [3.51, 6.8, 24.51], [0.0, 1.44, 24.51], [3.51, 3.38, 24.85], [0.0, 4.85, 24.85], [0.0, 8.94, 25.25], [3.51, 15.78, 25.25], [1.76, 12.36, 26.07], [5.27, 12.36, 26.07], [1.93, 7.68, 26.17], [5.09, 7.68, 26.17], [1.58, 0.55, 26.17], [5.44, 0.55, 26.17], [5.27, 4.12, 26.34], [1.76, 4.12, 26.34], [0.0, 15.54, 27.18], [3.51, 9.17, 27.18], [1.77, 5.99, 27.93], [5.29, 2.25, 27.93], [1.74, 2.25, 27.93], [5.26, 5.99, 27.93], [1.8, 10.73, 27.96], [5.32, 13.98, 27.96], [1.71, 13.98, 27.96], [5.22, 10.73, 27.96], [0.0, 9.38, 28.92], [3.52, 15.33, 28.92], [1.76, 4.12, 29.51], [5.27, 4.12, 29.51], [5.14, 0.54, 29.69], [1.9, 0.55, 29.69], [5.41, 7.69, 29.69], [1.63, 7.69, 29.69], [3.51, 12.34, 28.65], [0.0, 12.38, 28.65], [0.0, 0.92, 31.25], [3.52, 7.32, 31.25], [3.52, 4.58, 31.17], [0.0, 3.66, 31.17], [3.52, 1.68, 31.17], [0.0, 6.56, 31.17], [1.58, 2.26, 32.54], [5.46, 2.26, 32.54], [5.09, 5.97, 32.54], [1.94, 5.97, 32.54], [0.07, 5.12, 53.77], [5.93, 3.07, 53.04], [4.77, 5.12, 52.11], [5.93, 3.07, 50.43], [4.77, 5.13, 49.53], [0.09, 5.13, 48.67], [4.76, 5.13, 46.96], [0.08, 5.13, 46.07], [5.94, 3.07, 45.19], [0.08, 5.13, 43.48], [5.94, 3.07, 42.59], [4.77, 5.13, 41.71], [5.93, 3.07, 40.0], [4.77, 5.13, 39.13], [0.09, 5.13, 38.23], [4.76, 5.13, 36.56], [0.09, 5.13, 35.64], [5.95, 3.07, 34.91], [0.07, 1.01, 53.77], [5.93, 15.42, 53.04], [4.77, 1.0, 52.11], [5.93, 15.42, 50.43], [4.77, 1.01, 49.53], [0.09, 1.01, 48.67], [4.76, 1.01, 46.96], [0.08, 1.01, 46.07], [5.94, 15.42, 45.19], [0.08, 1.01, 43.48], [5.94, 15.42, 42.59], [4.77, 1.01, 41.71], [5.93, 15.42, 40.0], [4.77, 1.01, 39.13], [0.1, 1.01, 38.24], [4.76, 1.01, 36.56], [0.09, 1.01, 35.64], [5.95, 15.42, 34.91], [3.59, 3.07, 53.77], [2.42, 1.01, 53.04], [1.25, 3.06, 52.11], [2.42, 1.01, 50.43], [1.25, 3.07, 49.53], [3.6, 3.07, 48.67], [1.25, 3.07, 46.96], [3.6, 3.07, 46.07], [2.43, 1.01, 45.19], [3.59, 3.07, 43.48], [2.42, 1.01, 42.59], [1.26, 3.07, 41.71], [2.42, 1.01, 40.0], [1.26, 3.07, 39.13], [3.61, 3.07, 38.23], [1.25, 3.07, 36.56], [3.6, 3.07, 35.64], [2.44, 1.01, 34.91], [0.07, 13.36, 53.77], [5.93, 11.3, 53.04], [4.77, 13.36, 52.11], [5.93, 11.3, 50.43], [4.77, 13.36, 49.53], [0.09, 13.36, 48.67], [4.76, 13.36, 46.96], [0.08, 13.36, 46.07], [5.94, 11.31, 45.19], [0.08, 13.36, 43.48], [5.94, 11.3, 42.59], [4.77, 13.36, 41.71], [5.93, 11.3, 40.0], [4.77, 13.36, 39.13], [0.09, 13.36, 38.24], [4.77, 13.36, 36.56], [0.09, 13.36, 35.64], [5.95, 11.3, 34.9], [3.59, 15.42, 53.77], [2.42, 13.36, 53.04], [1.25, 15.42, 52.11], [2.42, 13.36, 50.43], [1.25, 15.42, 49.53], [3.6, 15.42, 48.67], [1.25, 15.42, 46.96], [3.6, 15.42, 46.07], [2.43, 13.36, 45.19], [3.59, 15.42, 43.48], [2.42, 13.36, 42.59], [1.26, 15.42, 41.71], [2.42, 13.36, 40.0], [1.26, 15.42, 39.13], [3.61, 15.42, 38.23], [1.25, 15.42, 36.56], [3.6, 15.42, 35.64], [2.44, 13.36, 34.91], [0.07, 9.24, 53.77], [5.93, 7.18, 53.04], [4.77, 9.24, 52.11], [5.93, 7.19, 50.43], [4.77, 9.25, 49.53], [0.09, 9.25, 48.67], [4.76, 9.24, 46.96], [0.08, 9.24, 46.07], [5.94, 7.19, 45.19], [0.08, 9.24, 43.48], [5.94, 7.19, 42.59], [4.77, 9.25, 41.71], [5.93, 7.18, 40.0], [4.77, 9.25, 39.13], [0.09, 9.24, 38.23], [4.77, 9.25, 36.56], [0.09, 9.25, 35.63], [5.95, 7.19, 34.91], [3.59, 11.3, 53.77], [2.42, 9.24, 53.04], [1.25, 11.3, 52.11], [2.42, 9.25, 50.43], [1.25, 11.3, 49.53], [3.6, 11.31, 48.67], [1.25, 11.3, 46.96], [3.6, 11.3, 46.07], [2.43, 9.25, 45.19], [3.59, 11.3, 43.48], [2.42, 9.24, 42.59], [1.26, 11.31, 41.71], [2.42, 9.24, 40.0], [1.26, 11.3, 39.13], [3.6, 11.3, 38.23], [1.25, 11.3, 36.56], [3.6, 11.3, 35.64], [2.44, 9.25, 34.91], [3.59, 7.18, 53.77], [2.42, 5.13, 53.04], [1.25, 7.18, 52.11], [2.42, 5.13, 50.43], [1.25, 7.19, 49.53], [3.6, 7.19, 48.67], [1.25, 7.18, 46.96], [3.6, 7.19, 46.07], [2.43, 5.13, 45.19], [3.59, 7.18, 43.48], [2.42, 5.13, 42.59], [1.26, 7.19, 41.71], [2.42, 5.13, 40.0], [1.26, 7.19, 39.13], [3.6, 7.19, 38.24], [1.25, 7.19, 36.56], [3.6, 7.19, 35.64], [2.44, 5.13, 34.91]], "relaxed_positions_A": [[5.35, 5.36, 6.72], [1.64, 5.36, 6.72], [1.83, 2.92, 6.71], [5.17, 2.92, 6.71], [3.49, 6.33, 8.05], [7.01, 1.94, 8.03], [3.5, 3.44, 8.44], [7.01, 4.82, 8.46], [7.0, 9.51, 9.7], [3.51, 15.45, 9.91], [1.29, 12.09, 9.8], [5.65, 12.08, 9.78], [1.89, 7.66, 9.56], [5.1, 7.66, 9.56], [1.6, 0.62, 9.58], [5.42, 0.61, 9.58], [5.25, 4.12, 9.96], [1.75, 4.12, 9.96], [0.0, 15.51, 10.54], [3.5, 9.2, 10.57], [1.77, 6.02, 11.46], [5.26, 2.23, 11.46], [1.75, 2.23, 11.46], [5.24, 6.02, 11.46], [1.79, 10.62, 11.53], [5.24, 14.0, 11.25], [1.79, 14.01, 11.24], [5.23, 10.61, 11.53], [7.02, 9.28, 12.4], [3.51, 15.28, 12.56], [1.76, 4.12, 13.04], [5.27, 4.12, 13.04], [5.09, 0.55, 13.21], [1.93, 0.55, 13.21], [5.44, 7.68, 13.21], [1.58, 7.68, 13.21], [5.27, 12.36, 13.31], [1.76, 12.36, 13.31], [0.0, 15.78, 14.13], [3.51, 8.94, 14.13], [3.51, 4.85, 14.53], [0.0, 3.38, 14.53], [3.51, 1.44, 14.87], [0.0, 6.8, 14.87], [5.44, 14.11, 15.02], [1.58, 14.11, 15.02], [1.93, 10.6, 15.02], [5.09, 10.6, 15.02], [1.58, 2.36, 16.12], [5.44, 2.36, 16.12], [5.09, 5.87, 16.12], [1.93, 5.87, 16.12], [3.51, 15.03, 16.27], [0.0, 9.68, 16.27], [3.51, 11.62, 16.61], [0.0, 13.09, 16.61], [0.0, 0.7, 17.01], [3.51, 7.54, 17.01], [1.76, 4.12, 17.83], [5.27, 4.12, 17.83], [1.93, 15.92, 17.94], [5.09, 15.92, 17.94], [1.58, 8.79, 17.94], [5.44, 8.79, 17.94], [5.27, 12.36, 18.1], [1.76, 12.36, 18.1], [0.0, 7.2, 18.96], [3.51, 1.04, 18.96], [1.76, 14.21, 19.69], [5.27, 10.5, 19.69], [1.76, 10.5, 19.69], [5.27, 14.21, 19.69], [1.76, 2.53, 19.69], [5.27, 5.71, 19.69], [1.76, 5.71, 19.69], [5.27, 2.53, 19.69], [0.0, 1.04, 20.42], [3.51, 7.2, 20.42], [1.76, 12.36, 21.28], [5.27, 12.36, 21.28], [5.09, 8.79, 21.44], [1.93, 8.79, 21.44], [5.44, 15.92, 21.44], [1.58, 15.92, 21.44], [5.27, 4.12, 21.55], [1.76, 4.12, 21.55], [0.0, 7.54, 22.37], [3.51, 0.7, 22.37], [3.51, 13.09, 22.77], [0.0, 11.62, 22.77], [3.51, 9.68, 23.11], [0.0, 15.03, 23.11], [5.44, 5.87, 23.25], [1.58, 5.87, 23.25], [1.93, 2.36, 23.25], [5.09, 2.36, 23.25], [1.58, 10.6, 24.36], [5.44, 10.6, 24.36], [5.09, 14.11, 24.36], [1.93, 14.11, 24.36], [3.51, 6.8, 24.51], [0.0, 1.44, 24.51], [3.51, 3.38, 24.85], [0.0, 4.85, 24.85], [0.0, 8.94, 25.25], [3.51, 15.78, 25.25], [1.76, 12.36, 26.07], [5.27, 12.36, 26.07], [1.93, 7.68, 26.17], [5.09, 7.68, 26.17], [1.58, 0.55, 26.17], [5.44, 0.55, 26.17], [5.27, 4.12, 26.34], [1.76, 4.12, 26.34], [0.0, 15.55, 27.2], [3.51, 9.16, 27.2], [1.77, 5.99, 27.93], [5.28, 2.25, 27.93], [1.75, 2.25, 27.93], [5.26, 5.99, 27.93], [1.81, 10.74, 27.96], [5.33, 13.97, 27.96], [1.7, 13.97, 27.96], [5.21, 10.74, 27.96], [0.0, 9.4, 28.9], [3.52, 15.31, 28.9], [1.75, 4.12, 29.52], [5.27, 4.11, 29.52], [5.16, 0.5, 29.66], [1.89, 0.52, 29.67], [5.4, 7.72, 29.67], [1.64, 7.73, 29.66], [3.51, 12.34, 28.68], [0.0, 12.36, 28.69], [0.02, 0.85, 31.24], [3.53, 7.39, 31.24], [3.51, 4.61, 31.16], [-0.01, 3.63, 31.16], [3.52, 1.64, 31.12], [0.01, 6.59, 31.12], [1.61, 2.22, 32.5], [5.44, 2.18, 32.49], [5.12, 6.02, 32.5], [1.93, 6.05, 32.49], [0.07, 5.13, 53.83], [5.93, 3.07, 53.09], [4.76, 5.12, 52.17], [5.93, 3.07, 50.49], [4.76, 5.13, 49.59], [0.09, 5.13, 48.72], [4.76, 5.13, 47.02], [0.08, 5.13, 46.13], [5.94, 3.07, 45.24], [0.07, 5.13, 43.54], [5.93, 3.07, 42.65], [4.77, 5.13, 41.76], [5.93, 3.07, 40.06], [4.77, 5.12, 39.17], [0.09, 5.13, 38.28], [4.76, 5.14, 36.59], [0.09, 5.13, 35.67], [5.97, 3.06, 34.91], [0.07, 1.01, 53.83], [5.93, 15.42, 53.09], [4.76, 1.01, 52.17], [5.93, 15.42, 50.49], [4.76, 1.01, 49.59], [0.09, 1.01, 48.72], [4.76, 1.01, 47.02], [0.08, 1.01, 46.13], [5.94, 15.43, 45.24], [0.07, 1.01, 43.54], [5.93, 15.42, 42.65], [4.77, 1.01, 41.76], [5.93, 15.42, 40.06], [4.76, 1.01, 39.18], [0.09, 1.0, 38.3], [4.74, 0.99, 36.58], [0.08, 1.0, 35.76], [5.96, 15.45, 34.84], [3.58, 3.07, 53.83], [2.42, 1.01, 53.09], [1.25, 3.07, 52.17], [2.41, 1.01, 50.49], [1.25, 3.07, 49.59], [3.6, 3.07, 48.72], [1.24, 3.07, 47.02], [3.59, 3.07, 46.13], [2.43, 1.01, 45.24], [3.59, 3.07, 43.54], [2.42, 1.01, 42.65], [1.26, 3.07, 41.76], [2.42, 1.01, 40.06], [1.26, 3.07, 39.17], [3.61, 3.06, 38.28], [1.25, 3.06, 36.59], [3.6, 3.06, 35.67], [2.4, 1.0, 34.81], [0.07, 13.36, 53.83], [5.93, 11.3, 53.09], [4.76, 13.36, 52.17], [5.93, 11.31, 50.49], [4.76, 13.37, 49.59], [0.09, 13.37, 48.72], [4.76, 13.36, 47.02], [0.08, 13.36, 46.13], [5.94, 11.31, 45.24], [0.07, 13.36, 43.54], [5.93, 11.31, 42.65], [4.77, 13.37, 41.76], [5.93, 11.3, 40.06], [4.77, 13.36, 39.16], [0.09, 13.36, 38.24], [4.77, 13.37, 36.54], [0.09, 13.37, 35.62], [5.95, 11.3, 34.85], [3.58, 15.42, 53.83], [2.42, 13.36, 53.09], [1.25, 15.42, 52.17], [2.41, 13.37, 50.49], [1.25, 15.42, 49.59], [3.6, 15.43, 48.72], [1.24, 15.42, 47.02], [3.59, 15.42, 46.13], [2.43, 13.37, 45.24], [3.59, 15.42, 43.54], [2.42, 13.36, 42.65], [1.26, 15.43, 41.76], [2.42, 13.36, 40.06], [1.26, 15.42, 39.18], [3.6, 15.42, 38.24], [1.26, 15.41, 36.58], [3.6, 15.43, 35.62], [2.44, 13.37, 34.85], [0.07, 9.24, 53.83], [5.93, 7.19, 53.09], [4.76, 9.24, 52.17], [5.93, 7.19, 50.49], [4.76, 9.25, 49.59], [0.09, 9.25, 48.72], [4.76, 9.25, 47.02], [0.08, 9.25, 46.13], [5.94, 7.19, 45.24], [0.07, 9.25, 43.54], [5.93, 7.19, 42.65], [4.77, 9.25, 41.76], [5.93, 7.19, 40.06], [4.77, 9.25, 39.18], [0.09, 9.25, 38.24], [4.77, 9.26, 36.58], [0.09, 9.24, 35.63], [5.92, 7.2, 34.82], [3.58, 11.3, 53.83], [2.42, 9.25, 53.09], [1.25, 11.3, 52.17], [2.41, 9.25, 50.49], [1.25, 11.31, 49.59], [3.6, 11.31, 48.72], [1.24, 11.3, 47.02], [3.59, 11.31, 46.13], [2.43, 9.25, 45.24], [3.59, 11.3, 43.54], [2.42, 9.25, 42.65], [1.26, 11.31, 41.76], [2.42, 9.25, 40.06], [1.25, 11.3, 39.16], [3.6, 11.31, 38.24], [1.25, 11.3, 36.54], [3.6, 11.3, 35.62], [2.44, 9.22, 34.83], [3.58, 7.18, 53.83], [2.42, 5.13, 53.09], [1.25, 7.18, 52.17], [2.41, 5.13, 50.49], [1.25, 7.19, 49.59], [3.6, 7.19, 48.72], [1.24, 7.19, 47.02], [3.59, 7.19, 46.13], [2.43, 5.13, 45.24], [3.59, 7.19, 43.54], [2.42, 5.13, 42.65], [1.26, 7.19, 41.76], [2.42, 5.13, 40.06], [1.25, 7.19, 39.18], [3.6, 7.2, 38.3], [1.23, 7.2, 36.58], [3.6, 7.2, 35.76], [2.46, 5.14, 34.91]], "largest_force_eV_per_A": 0.024}, "notes_on_the_results": {"warnings": ["Alone, the slab of PdSe has states deep in its gap, as a face that isn't fully reconstructed does. Its bare levels, the dipole and the work may therefore be far from a real surface's, and so may the line-up where the crystals hardly bond.", "The joined cell has rearranged, moving an atom of Pd in PdSe by 2.1 Å, and another search could end elsewhere.", "Alone, the slab of PdSe has rearranged, moving an atom of Pd by 2.1 Å, much as in the joined cell. Its bare levels are that slab's, and the work is measured against it.", "The comparison with measurements had each search's own bare slabs and joined cell, so it doesn't test a work that is found this way."]}, "run_times": ["structure search with the learned potential PET-MAD and D3 (288 atoms): 687 s on 16 vCPUs (AMD EPYC).", "r²SCAN+rVV10 potentials and edges of a bulk crystal in our DFT code, 2 runs (3 to 48 atoms): 9 to 15 s each on 16 vCPUs (AMD EPYC).", "HSE06 band edges of a bulk crystal in our DFT code (48 atoms): 32 s on 60 vCPUs (AMD EPYC).", "HSE06 band edges of a bulk crystal in our DFT code (3 atoms): 5 s on 16 vCPUs (AMD EPYC).", "r²SCAN+rVV10 relaxation of a slab in our DFT code (288 atoms): 2,793 s on 60 vCPUs (Intel Xeon).", "r²SCAN+rVV10 single point of a slab in our DFT code (288 atoms): 357 s on 60 vCPUs (Intel Xeon).", "r²SCAN+rVV10 relaxation of a slab in our DFT code, 2 runs (144 atoms): 123 to 462 s each on 16 vCPUs (AMD EPYC, Intel Xeon).", "r²SCAN+rVV10 single point of a slab in our DFT code, 2 runs (144 atoms): 79 to 309 s each on 16 vCPUs (AMD EPYC).", "r²SCAN+rVV10 relaxation of a slab in our DFT code, with no result as it stopped with an error, 2 runs: 1,547 to 1,660 s each on 16 vCPUs (AMD EPYC).", "r²SCAN+rVV10 single point of the table's slab in our DFT code (144 atoms): 312 s on 16 vCPUs (AMD EPYC).", "r²SCAN+rVV10 single point of a slab in our DFT code, 2 runs (288 atoms): 598 to 852 s each on 32 vCPUs (Intel Xeon).", "r²SCAN+rVV10 single point of a slab in our DFT code (144 atoms): 640 s on 16 vCPUs (Intel Xeon).", "r²SCAN+rVV10 single point of a slab in our DFT code (144 atoms): 145 s on 8 vCPUs (Intel Xeon).", "potentials and band edges of a bulk crystal in our DFT code, in r²SCAN+rVV10, 2 runs (3 to 48 atoms): 12 to 15 s each on 16 vCPUs (Intel Xeon).", "search of a film's placings with the learned potential PET-MAD and D3 (288 atoms): 146 s on 16 vCPUs (Intel Xeon).", "r²SCAN+rVV10 relaxation of a slab in our DFT code (288 atoms): 332 s on 32 vCPUs (AMD EPYC).", "HSE06 band edges of PdSe, at listed points and over the zone, in our DFT code (48 atoms): 74 s on 16 vCPUs (AMD EPYC).", "HSE06 band edges of Li₂Se, at listed points and over the zone, in our DFT code (3 atoms): 9 s on 16 vCPUs (AMD EPYC)."]}